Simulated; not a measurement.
{"formula": "Bi3InMo2O12", "space_group": "C2/c", "property": "effective masses", "method": {"name": "r²SCAN without spin–orbit coupling or phonons, as the bare bands' conductivity masses, averaged over each edge's carriers at 300 K", "program": "The DFT code and BoltzTraP2 26.3.1"}, "notes": ["A carrier's mass is the harmonic mean over directions.", "The distance to the next band is the least at one k-point, among the states within 0.1 eV of the edge.", "Spin–orbit coupling on its heavy atoms can change the masses markedly.", "Coordinates of k are in the reciprocal axes of the conventional cell.", "The remaining notes are on the crystal's structure and ground state.", "With spin–orbit coupling a gap in r²SCAN is usually too narrow, so it needn't be nearer the real one than the gap without."], "caution": "Some of these results are doubtful; see the notes after them.", "values": {"electron_mass_mₑ": 3.2, "electron_masses_by_direction_mₑ": {"at 8° from c": 1.4, "at 8° from the normal to the bc plane": 5.8, "along b": 15}, "electron_density_of_states_mass_mₑ": 5.1, "effective_density_of_conduction_states_at_300_K_per_cm3": 2.9e+20, "conduction_bottom_at": "near k = (0.5, 0, −0.45)", "distance_to_the_next_conduction_band_eV": 0.0, "hole_mass_mₑ": 3.4, "hole_masses_by_direction_mₑ": {"normal to the ab plane": 1.9, "along a": 4.2, "along b": 10}, "hole_density_of_states_mass_mₑ": 5.4, "effective_density_of_valence_states_at_300_K_per_cm3": 3.1e+20, "valence_top_at": "near k = (1.17, 0, −0.43)", "distance_to_the_next_valence_band_eV": 0.0}, "structure": {"cell": {"a": 17.058, "b": 11.62, "c": 5.37, "beta": 104.87}, "sites": [["Bi", "4e", 0, 0.1601, 0.25], ["Bi", "8f", 0.1563, 0.3822, 0.4352], ["In", "4e", 0, 0.5937, 0.25], ["Mo", "8f", 0.1683, 0.1276, 0.9274], ["O", "8f", 0.0516, 0.2921, 0.5255], ["O", "8f", 0.0854, 0.477, 0.0869], ["O", "8f", 0.0957, 0.0428, 0.7197], ["O", "8f", 0.1159, 0.2146, 0.118], ["O", "8f", 0.2163, 0.2126, 0.7381], ["O", "8f", 0.2466, 0.045, 0.1326]], "relaxed_in": "r²SCAN", "starting_structure": "a guess, made by putting other elements into another crystal's structure, and relaxing or resizing it with learned potentials"}, "ground_state": {"method": "r²SCAN", "program": "dft", "energy_above_hull_meV_per_atom": 0, "magnetic_order": "none"}, "notes_on_the_results": {"notes": ["The remaining notes are on the crystal's structure and ground state.", "The ground state's band edges weren't searched for again with spin–orbit coupling, so its gap with that may be too wide.", "Without spin–orbit coupling, a wide gap in r²SCAN of an oxide of Bi is typically within about 10% of the measured edge of absorption."], "on_the_method": {"known_error": "We have no test on bands as narrow as its electrons' and holes', whose masses depend strongly on the functional, and whose real carriers often hop as small polarons."}}, "run_times": {"this_property": ["r²SCAN single point with band energies, 7 runs (36 atoms, 24 k-points): from 8 s (bands at 2 k-points) to 1.8 min (bands at 320 k-points) on 16 vCPUs (AMD EPYC), summing to 7.4 min.", "BoltzTraP2, band interpolation and Boltzmann transport (36 atoms, 9 bands, 787 irreducible k-points): 27 s on 4 vCPUs (AMD EPYC).", "Together these used 2.0 vCPU-hours."]}}